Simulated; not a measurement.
{"formula": "Sr(BF4)(PF6)", "space_group": "P-62m", "property": "dielectric response", "method": {"name": "r²SCAN perturbation theory, at 0 K", "program": "dft", "known_error": "In our tests against measurements, in r²SCAN, electronic permittivities of main-group and closed-shell compounds were typically 4% too high (65 crystals)."}, "notes": ["The indices and the reflectance, at normal incidence, hold well below the gap and above the vibrations, and the polarisability is by Clausius and Mossotti's relation. A single permittivity is a mean over directions, and the single index and the reflectance follow from the mean electronic permittivity. The principal indices are listed lowest first, and the birefringence is their spread.", "Tensors have x along a and y in the plane of a and b, and a Born tensor is that of the atom at its site's listed position, with a row for each direction of the field. An element's sites are numbered in the structure's order.", "The listed frequencies are harmonic, at Γ and transverse, with each degenerate set given once, and a negative one is imaginary. Stability away from Γ wasn't calculated.", "The remaining notes are on the crystal's structure and ground state.", "The gap of a halide in r²SCAN is typically 25 to 35% too narrow, by our tests."], "caution": "Some of these results are doubtful; see the notes after them.", "structure": {"cell": {"a": 10.005, "c": 5.909}, "sites": [["Sr", "1a", 0, 0, 0], ["Sr", "2d", "1/3", "2/3", 0.5], ["B", "3g", 0.2485, 0, 0.5], ["P", "3f", 0.5589, 0, 0], ["F", "3f", 0.4006, 0, 0], ["F", "3f", 0.7199, 0, 0], ["F", "6i", 0.1685, 0, 0.3064], ["F", "6k", 0.1312, 0.3955, 0.5], ["F", "12l", 0.1329, 0.6268, 0.1942]], "relaxed_in": "r²SCAN", "starting_structure": "a guess, made by putting other elements into another crystal's structure, and relaxing or resizing it with learned potentials"}, "values": {"static_permittivity": null, "electronic_permittivity": 1.87, "ionic_permittivity": null, "refractive_index": 1.37, "principal_refractive_indices": [1.365, 1.365, 1.368], "birefringence": 0.003, "reflectance_below_the_gap": 0.024, "electronic_polarisability_Å3_per_formula_unit": 9.13, "static_permittivity_tensor": null, "electronic_permittivity_tensor": [[1.86, 0, 0], [0, 1.86, 0], [0, 0, 1.87]], "born_charges_e": [{"site": "Sr1", "mean": 2.6, "tensor": [[2.49, 0, 0], [0, 2.49, 0], [0, 0, 2.82]]}, {"site": "Sr2", "mean": 2.58, "tensor": [[2.61, -0.02, 0], [0.02, 2.61, 0], [0, 0, 2.53]]}, {"site": "B", "mean": 2.47, "tensor": [[2.53, 0, 0], [0, 2.42, 0], [0, 0, 2.46]]}, {"site": "P", "mean": 4.0, "tensor": [[3.75, 0, 0], [0, 4.17, 0], [0, 0, 4.08]]}, {"site": "F1", "mean": -0.77, "tensor": [[-1.09, 0, 0], [0, -0.6, 0], [0, 0, -0.61]]}, {"site": "F2", "mean": -0.87, "tensor": [[-1.42, 0, 0], [0, -0.6, 0], [0, 0, -0.59]]}, {"site": "F3", "mean": -0.94, "tensor": [[-0.99, 0, -0.53], [0, -0.57, 0], [-0.51, 0, -1.25]]}, {"site": "F4", "mean": -0.94, "tensor": [[-0.73, -0.39, 0], [-0.38, -1.52, 0], [0, 0, -0.58]]}, {"site": "F5", "mean": -0.91, "tensor": [[-1.0, -0.21, -0.45], [-0.2, -0.67, -0.2], [-0.45, -0.21, -1.08]]}], "infrared_active_frequencies_cm-1": [60, 67, 67, 79, 79, 86, 111, 119, 137, 138, 168, 178, 179, 296, 298, 346, 441, 463, 464, 526, 531, 535, 543, 554, 555, 564, 741, 779, 793, 805, 896, 1048, 1064, 1073], "permittivity_that_each_adds": null, "other_optical_frequencies_cm-1": [-39, -30, 35, 37, 70, 75, 80, 81, 93, 101, 102, 117, 126, 128, 171, 294, 299, 311, 312, 341, 346, 354, 444, 463, 464, 526, 528, 532, 538, 539, 547, 551, 561, 581, 742, 774, 808, 838, 869, 1045, 1089, 1127], "highest_polar_longitudinal_frequency_cm-1": 1135}, "ground_state": {"method": "r²SCAN", "program": "dft", "energy_above_hull_meV_per_atom": 0, "magnetic_order": "none"}, "notes_on_the_results": {"notes": ["The static permittivity is too unsure to count as a result. A vibration at Γ is imaginary, at 39i cm⁻¹, so in r²SCAN the crystal would distort, unless zero-point motion or heat holds it. The ions' response holds only at a minimum. Moving the atoms along the vibration at 39i cm⁻¹ would lower the space group to P-6. As calculated, the static permittivity would be 4.97 in the plane of a and b and 4.92 along c, with a mean of 4.95.", "The lowest optical vibration's kinetic energy is 99% F, and the highest one's 78% B and 22% F.", "By site, the lowest vibration's kinetic energy is 43% F4, 25% F5 and 15% F1."]}, "run_times": {"this_property": ["r²SCAN DFPT Γ-point phonons, permittivity and Born charges with their ground state (39 atoms, 36 k-points, further k-points of its own for the field's response): 2.2 min on 16 vCPUs (AMD EPYC)."]}}